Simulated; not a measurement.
{"series": "The 180° wall on (010), with the tetragonal pattern kept and the polar layers in register, moving so that each oxygen stays within its own tetrahedron of cations, in HfO₂ alloyed with Si, in arrangement 1", "what_changes": "the share of its Hf that is replaced", "about": "These values are gathered from the members' own records, and the series may have further members that aren't given here. A pair of members is compared in the methods that have both. The methods disagree on it if two put it in opposite orders, each by more than any stated margin, and it's otherwise too close to tell if one is within that margin. Signs are counted likewise. A percentage is null where the mean size is within the margin. Agreement between methods doesn't show that they're right.", "quantities": [{"quantity": "the wall's energy, in mJ/m²", "methods_and_checks": ["Plane-wave PAW DFT at 0 K in the DFT code. The structures are r²SCAN+rVV10's, and the other methods are single points on those, scaled to their own lattices. No directly measured wall energy was found to check these against."], "members": [{"member": "1.4%", "note": "As those two cells relaxed, 1 of their 36 rows moved by over a third of a reversal, so the walls aren't all flat.", "r²SCAN+rVV10": 334.0, "r²SCAN": 305.0, "PBEsol": 321.0, "LDA": 359.0, "HSE06": 293.0}, {"member": "4.2%", "note": "As those two cells relaxed, 4 of their 36 rows moved by over a third of a reversal, so the walls aren't all flat.", "r²SCAN+rVV10": 137.0, "r²SCAN": 120.0, "PBEsol": 157.0, "LDA": 175.0, "HSE06": 114.0}, {"member": "5.6%", "note": "As those two cells relaxed, 2 of their 36 rows moved by over a third of a reversal, so the walls aren't all flat.", "r²SCAN+rVV10": 134.0, "r²SCAN": 125.0, "PBEsol": 152.0, "LDA": 162.0, "HSE06": 118.0}], "agreement": {"margin": 10.0, "all methods": {"on_each_member's_sign": {"agree": 3, "disagree": 0}, "on_each_pair's_order": {"agree": 2, "disagree": 0, "too_close_to_tell": 1}}, "r²SCAN against r²SCAN+rVV10": {"on_each_member's_sign": {"agree": 3, "disagree": 0}, "on_each_pair's_order": {"agree": 2, "disagree": 0, "too_close_to_tell": 1}, "mean_difference": -18.3, "mean_absolute_difference_as_percent_of_the_mean_size": 9.1, "mean_absolute_difference_in_changes_between_members_as_percent_of_their_mean_size": 10.0}, "PBEsol against r²SCAN+rVV10": {"on_each_member's_sign": {"agree": 3, "disagree": 0}, "on_each_pair's_order": {"agree": 2, "disagree": 0, "too_close_to_tell": 1}, "mean_difference": 8.33, "mean_absolute_difference_as_percent_of_the_mean_size": 8.4, "mean_absolute_difference_in_changes_between_members_as_percent_of_their_mean_size": 16.5}, "LDA against r²SCAN+rVV10": {"on_each_member's_sign": {"agree": 3, "disagree": 0}, "on_each_pair's_order": {"agree": 2, "disagree": 0, "too_close_to_tell": 1}, "mean_difference": 30.3, "mean_absolute_difference_as_percent_of_the_mean_size": 15.0, "mean_absolute_difference_in_changes_between_members_as_percent_of_their_mean_size": 6.5}, "HSE06 against r²SCAN+rVV10": {"on_each_member's_sign": {"agree": 3, "disagree": 0}, "on_each_pair's_order": {"agree": 2, "disagree": 0, "too_close_to_tell": 1}, "mean_difference": -26.7, "mean_absolute_difference_as_percent_of_the_mean_size": 13.2, "mean_absolute_difference_in_changes_between_members_as_percent_of_their_mean_size": 12.5}}}, {"quantity": "the mean barrier to one step of the wall, in mJ/m²", "methods_and_checks": ["Plane-wave PAW DFT at 0 K in the DFT code. The structures are r²SCAN+rVV10's, and the other methods are single points on those, scaled to their own lattices. These barriers are for a periodic cell, and none has been checked against a measurement. In AlN eight defects' effects on one changed by 100% of their mean size, on average, in a cell of twice the area."], "members": [{"member": "4.2%", "note": "As those two cells relaxed, 4 of their 36 rows moved by over a third of a reversal, so the walls aren't all flat.", "r²SCAN+rVV10": 112.0, "r²SCAN": 103.0, "PBEsol": 104.0, "HSE06": 102.0}, {"member": "5.6%", "note": "As those two cells relaxed, 2 of their 36 rows moved by over a third of a reversal, so the walls aren't all flat. Band 2 passes a form that lies at least 48 meV below both its ends (15% of its height), which the values leave out.", "r²SCAN+rVV10": 73.0}]}]}